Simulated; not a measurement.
{"series": "Defects on a site of Ga in zinc-blende GaAs, at the charge +1", "what_changes": "the guest", "about": "These values are gathered from the members' own records, and the series may have further members that aren't given here. A pair of members is compared in the methods that have both. The methods disagree on it if two put it in opposite orders, each by more than any stated margin, and it's otherwise too close to tell if one is within that margin. Signs are counted likewise. A percentage is null where the mean size is within the margin. Agreement between methods doesn't show that they're right.", "quantities": [{"quantity": "the relaxation volume with the Fermi level tied to the conduction band's edge, in Å³", "methods_and_checks": ["Plane-wave PAW DFT, from supercells' stresses, with each method on its own lattice. Against measurements, and as a share of their mean size, HSE06 missed the volumes of 12 dopants in Si, Ge, GaAs and diamond by 20% on average, the pressure shifts of 16 levels in Si, Ge, GaAs and InP by 19%, and the traceless dipoles of 6 defects in Si and diamond by 26%, with every clear sign right. Most of those levels' shifts are largely the band's own. No other host was checked, and so no oxide or nitride."], "members": [{"member": "As on a site of Ga", "HSE06": 26.9, "DD-r²SCAN": 26.8, "r²SCAN": 26.7}, {"member": "Bi on a site of Ga", "HSE06": 40.4, "DD-r²SCAN": 40.2, "r²SCAN": 40.2}, {"member": "Cr on a site of Ga", "HSE06": 20.3, "DD-r²SCAN": 19.4, "r²SCAN": 18.2}, {"member": "Hf on a site of Ga", "HSE06": 32.3, "DD-r²SCAN": 31.8, "r²SCAN": 31.3}, {"member": "Ir on a site of Ga", "HSE06": 16.7, "DD-r²SCAN": 16.7, "r²SCAN": 16.4}, {"member": "Mo on a site of Ga", "HSE06": 23.5, "DD-r²SCAN": 23.6, "r²SCAN": 23.1}, {"member": "Nb on a site of Ga", "HSE06": 27.7, "DD-r²SCAN": 27.8, "r²SCAN": 27.4}, {"member": "Os on a site of Ga", "HSE06": 16.9, "DD-r²SCAN": 16.9, "r²SCAN": 16.6}, {"member": "P on a site of Ga", "HSE06": 21.4, "DD-r²SCAN": 21.5, "r²SCAN": 21.4}, {"member": "Pd on a site of Ga", "HSE06": 18.8, "DD-r²SCAN": 18.6, "r²SCAN": 18.1}, {"member": "Pt on a site of Ga", "HSE06": 17.8, "DD-r²SCAN": 17.7, "r²SCAN": 17.5}, {"member": "Re on a site of Ga", "HSE06": 20.0, "DD-r²SCAN": 20.0, "r²SCAN": 19.6}, {"member": "Rh on a site of Ga", "HSE06": 15.8, "DD-r²SCAN": 15.9, "r²SCAN": 15.6}, {"member": "Ru on a site of Ga", "HSE06": 15.6, "DD-r²SCAN": 15.7, "r²SCAN": 15.4}, {"member": "Sb on a site of Ga", "HSE06": 36.8, "DD-r²SCAN": 36.6, "r²SCAN": 36.6}, {"member": "Si on a site of Ga", "HSE06": 16.2, "DD-r²SCAN": 16.2, "r²SCAN": 16.0}, {"member": "Sn on a site of Ga", "HSE06": 30.7, "DD-r²SCAN": 30.5, "r²SCAN": 30.5}, {"member": "Ta on a site of Ga", "HSE06": 27.7, "DD-r²SCAN": 27.4, "r²SCAN": 27.0}, {"member": "Tc on a site of Ga", "HSE06": 19.1, "DD-r²SCAN": 19.2, "r²SCAN": 18.7}, {"member": "Ti on a site of Ga", "HSE06": 24.1, "DD-r²SCAN": 24.1, "r²SCAN": 23.8}, {"member": "W on a site of Ga", "HSE06": 23.8, "DD-r²SCAN": 23.7, "r²SCAN": 23.3}, {"member": "Zr on a site of Ga", "HSE06": 33.1, "DD-r²SCAN": 33.1, "r²SCAN": 32.7}], "agreement": {"margin": 0.7, "all methods": {"on_each_member's_sign": {"agree": 22, "disagree": 0}, "on_each_pair's_order": {"agree": 213, "disagree": 0, "too_close_to_tell": 18}}, "DD-r²SCAN against HSE06": {"on_each_member's_sign": {"agree": 22, "disagree": 0}, "on_each_pair's_order": {"agree": 217, "disagree": 0, "too_close_to_tell": 14}, "mean_difference": -0.1, "mean_absolute_difference_as_percent_of_the_mean_size": 0.6, "mean_absolute_difference_in_changes_between_members_as_percent_of_their_mean_size": 2.9}, "r²SCAN against HSE06": {"on_each_member's_sign": {"agree": 22, "disagree": 0}, "on_each_pair's_order": {"agree": 213, "disagree": 0, "too_close_to_tell": 18}, "mean_difference": -0.432, "mean_absolute_difference_as_percent_of_the_mean_size": 1.8, "mean_absolute_difference_in_changes_between_members_as_percent_of_their_mean_size": 4.5}}}]}